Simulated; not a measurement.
{"series": "Wet etching by water, helped by H₂PO₄⁻, with 3 further water molecules: Si–OSiH₃, with OH or CH₃ on the centre", "what_changes": "the number of CH₃ groups on the centre", "about": "These values are gathered from the members' own records, and the series may have further members that aren't given here. A pair of members is compared in the methods that have both. The methods disagree on it if two put it in opposite orders, each by more than any stated margin, and it's otherwise too close to tell if one is within that margin. Signs are counted likewise. A percentage is null where the mean size is within the margin. Agreement between methods doesn't show that they're right.", "quantities": [{"quantity": "the free-energy barrier at 25 °C, in kJ/mol, as the largest rise from the separate reactants, their complex or an intermediate", "methods_and_checks": ["Each cluster is a free molecule, whose name gives the bond that breaks after a dash, or as atoms 1 and 2 of its SMILES, and one step's rate isn't a film's etch rate. The functionals' values are def2-TZVPD single points by PySCF 2.15.1, in SMD water unless another continuum is named, on B3LYP-D4's structures, which a learned potential proposed, and with B3LYP-D4's vibrations. Any CCSD(T) is Psi4 1.11's DLPNO, with MP2's correction to the basis limit and ωB97M-V's solvation. The separate reactants are the cluster alone, and the etchant with its waters, each at 1 mol/L but for water, which is pure. Every method's barrier is along the path whose top is the lowest found by ωB97M-V, though it may start from a minimum beside that path, and every method's highest free energy is on that same path, which needn't be the lowest by the other methods. These calculations missed their check against measurements. ωB97M-V's barriers are 13 kJ/mol (17%) off on average for molecules in water, and order 49 of 53 clearly different pairs rightly, but its differences are about as far off as the measured ones are large. Against films' etch rates it's 27 kJ/mol (30%) off for Si, Ge and their compounds, and 44 (54%) too low for metals' oxides. It orders only 24 of 35 clear pairs of films rightly, and wrongly makes nitride faster than silica in dilute HF, and Ge slower than Si in H₂O₂.", "Water's own path also runs in such a bath, so a barrier above water's doesn't mean that this etchant slows the step."], "members": [{"member": "Si(OH)₃–OSiH₃", "note": "Associative.", "ωB97M-V": 57.1, "PBE0-D3(BJ)": 54.5, "r²SCAN-D4": 48.7, "LC-ωPBE-D3(BJ)": 52.9, "ωB97M-V in C-PCM": 52.7}, {"member": "Si(CH₃)(OH)₂–OSiH₃", "note": "Associative.", "ωB97M-V": 81.7, "PBE0-D3(BJ)": 78.4, "r²SCAN-D4": 76.0, "LC-ωPBE-D3(BJ)": 78.5, "ωB97M-V in C-PCM": 76.9}, {"member": "Si(CH₃)₃–OSiH₃", "note": "Direct.", "ωB97M-V": 128.6, "PBE0-D3(BJ)": 131.1, "r²SCAN-D4": 130.9, "LC-ωPBE-D3(BJ)": 126.7, "ωB97M-V in C-PCM": 151.2}], "agreement": {"margin": 4.0, "all methods": {"on_each_member's_sign": {"agree": 3, "disagree": 0}, "on_each_pair's_order": {"agree": 3, "disagree": 0}}, "PBE0-D3(BJ) against ωB97M-V": {"on_each_member's_sign": {"agree": 3, "disagree": 0}, "on_each_pair's_order": {"agree": 3, "disagree": 0}, "mean_difference": -1.13, "mean_absolute_difference_as_percent_of_the_mean_size": 3.1, "mean_absolute_difference_in_changes_between_members_as_percent_of_their_mean_size": 8.1}, "r²SCAN-D4 against ωB97M-V": {"on_each_member's_sign": {"agree": 3, "disagree": 0}, "on_each_pair's_order": {"agree": 3, "disagree": 0}, "mean_difference": -3.93, "mean_absolute_difference_as_percent_of_the_mean_size": 6.1, "mean_absolute_difference_in_changes_between_members_as_percent_of_their_mean_size": 15.0}, "LC-ωPBE-D3(BJ) against ωB97M-V": {"on_each_member's_sign": {"agree": 3, "disagree": 0}, "on_each_pair's_order": {"agree": 3, "disagree": 0}, "mean_difference": -3.1, "mean_absolute_difference_as_percent_of_the_mean_size": 3.5, "mean_absolute_difference_in_changes_between_members_as_percent_of_their_mean_size": 3.2}, "ωB97M-V in C-PCM against ωB97M-V": {"on_each_member's_sign": {"agree": 3, "disagree": 0}, "on_each_pair's_order": {"agree": 3, "disagree": 0}, "mean_difference": 4.47, "mean_absolute_difference_as_percent_of_the_mean_size": 11.9, "mean_absolute_difference_in_changes_between_members_as_percent_of_their_mean_size": 38.3}}}, {"quantity": "the path's highest free energy above the separate reactants at 25 °C, in kJ/mol", "methods_and_checks": ["Each cluster is a free molecule, whose name gives the bond that breaks after a dash, or as atoms 1 and 2 of its SMILES, and one step's rate isn't a film's etch rate. The functionals' values are def2-TZVPD single points by PySCF 2.15.1, in SMD water unless another continuum is named, on B3LYP-D4's structures, which a learned potential proposed, and with B3LYP-D4's vibrations. Any CCSD(T) is Psi4 1.11's DLPNO, with MP2's correction to the basis limit and ωB97M-V's solvation. The separate reactants are the cluster alone, and the etchant with its waters, each at 1 mol/L but for water, which is pure. Every method's barrier is along the path whose top is the lowest found by ωB97M-V, though it may start from a minimum beside that path, and every method's highest free energy is on that same path, which needn't be the lowest by the other methods. These calculations missed their check against measurements. ωB97M-V's barriers are 13 kJ/mol (17%) off on average for molecules in water, and order 49 of 53 clearly different pairs rightly, but its differences are about as far off as the measured ones are large. Against films' etch rates it's 27 kJ/mol (30%) off for Si, Ge and their compounds, and 44 (54%) too low for metals' oxides. It orders only 24 of 35 clear pairs of films rightly, and wrongly makes nitride faster than silica in dilute HF, and Ge slower than Si in H₂O₂.", "Water's own path also runs in such a bath, so a barrier above water's doesn't mean that this etchant slows the step."], "members": [{"member": "Si(OH)₃–OSiH₃", "ωB97M-V": 57.1, "PBE0-D3(BJ)": 54.5, "r²SCAN-D4": 48.7, "LC-ωPBE-D3(BJ)": 52.9, "ωB97M-V in C-PCM": 52.7}, {"member": "Si(CH₃)(OH)₂–OSiH₃", "ωB97M-V": 81.7, "PBE0-D3(BJ)": 78.4, "r²SCAN-D4": 76.0, "LC-ωPBE-D3(BJ)": 78.5, "ωB97M-V in C-PCM": 76.9}, {"member": "Si(CH₃)₃–OSiH₃", "ωB97M-V": 128.6, "PBE0-D3(BJ)": 131.1, "r²SCAN-D4": 130.9, "LC-ωPBE-D3(BJ)": 126.7, "ωB97M-V in C-PCM": 151.2}], "agreement": {"margin": 4.0, "all methods": {"on_each_member's_sign": {"agree": 3, "disagree": 0}, "on_each_pair's_order": {"agree": 3, "disagree": 0}}, "PBE0-D3(BJ) against ωB97M-V": {"on_each_member's_sign": {"agree": 3, "disagree": 0}, "on_each_pair's_order": {"agree": 3, "disagree": 0}, "mean_difference": -1.13, "mean_absolute_difference_as_percent_of_the_mean_size": 3.1, "mean_absolute_difference_in_changes_between_members_as_percent_of_their_mean_size": 8.1}, "r²SCAN-D4 against ωB97M-V": {"on_each_member's_sign": {"agree": 3, "disagree": 0}, "on_each_pair's_order": {"agree": 3, "disagree": 0}, "mean_difference": -3.93, "mean_absolute_difference_as_percent_of_the_mean_size": 6.1, "mean_absolute_difference_in_changes_between_members_as_percent_of_their_mean_size": 15.0}, "LC-ωPBE-D3(BJ) against ωB97M-V": {"on_each_member's_sign": {"agree": 3, "disagree": 0}, "on_each_pair's_order": {"agree": 3, "disagree": 0}, "mean_difference": -3.1, "mean_absolute_difference_as_percent_of_the_mean_size": 3.5, "mean_absolute_difference_in_changes_between_members_as_percent_of_their_mean_size": 3.2}, "ωB97M-V in C-PCM against ωB97M-V": {"on_each_member's_sign": {"agree": 3, "disagree": 0}, "on_each_pair's_order": {"agree": 3, "disagree": 0}, "mean_difference": 4.47, "mean_absolute_difference_as_percent_of_the_mean_size": 11.9, "mean_absolute_difference_in_changes_between_members_as_percent_of_their_mean_size": 38.3}}}]}